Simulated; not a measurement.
{"formula": "ZrSnTe3", "space_group": "Pnma", "property": "effective masses", "method": {"name": "r²SCAN+rVV10 without spin–orbit coupling or phonons, as the bare bands' conductivity masses, averaged over each edge's carriers at 300 K", "program": "The DFT code and BoltzTraP2 26.3.1", "known_error": "In our tests against HSE06 with spin–orbit coupling, r²SCAN's mean masses were 8% off for the electrons of 12 semiconductors and 13% off for the holes of nine, which were mostly too light."}, "notes": ["A carrier's mass is the harmonic mean over directions.", "The distance to the next band is the least at one k-point, among the states within 0.1 eV of the edge.", "Spin–orbit coupling on its heavy atoms can change the masses markedly.", "Coordinates of k are in the reciprocal axes of the conventional cell.", "The remaining notes are on the crystal's structure and ground state.", "The ground state's band edges weren't searched for again with spin–orbit coupling, so its gap with that may be too wide. The ground state's two gaps alone don't show whether spin–orbit coupling has inverted the bands.", "With spin–orbit coupling a gap in r²SCAN+rVV10 is usually too narrow, unless the bands are inverted, so it needn't be nearer the real one than the gap without."], "caution": "Some of these results are doubtful; see the notes after them.", "values": {"electron_mass_mₑ": 0.53, "electron_masses_by_direction_mₑ": {"along b": 0.19, "along a": 3.9, "along c": 5.0}, "electron_density_of_states_mass_mₑ": 2.0, "effective_density_of_conduction_states_at_300_K_per_cm3": 7.3e+19, "conduction_bottom_at": "zone-boundary point k = (0.5, 0, 0)", "distance_to_the_next_conduction_band_eV": 0.0, "hole_mass_mₑ": 0.87, "hole_masses_by_direction_mₑ": {"along b": 0.5, "along a": 0.85, "along c": 3.4}, "hole_density_of_states_mass_mₑ": 2.2, "effective_density_of_valence_states_at_300_K_per_cm3": 8.1e+19, "valence_top_at": "near k = (0.22, 0, 0.31)", "distance_to_the_next_valence_band_eV": 0.0}, "structure": {"cell": {"a": 10.411, "b": 4.1, "c": 15.469}, "sites": [["Zr", "4c", 0.1569, 0.25, 0.0465], ["Sn", "4c", 0.0573, 0.25, 0.6588], ["Te", "4c", 0.0151, 0.25, 0.8857], ["Te", "4c", 0.1692, 0.25, 0.4809], ["Te", "4c", 0.2647, 0.25, 0.2197]], "relaxed_in": "r²SCAN+rVV10", "starting_structure": "a guess, made by putting other elements into another crystal's structure, and relaxing or resizing it with learned potentials"}, "ground_state": {"method": "r²SCAN+rVV10", "program": "dft", "energy_above_hull_meV_per_atom": 22, "magnetic_order": "none"}, "notes_on_the_results": {"notes": ["Two bands meet at the conduction bottom, to within 5 meV.", "With spin–orbit coupling the valence top is at Γ, so the holes' masses may differ from these.", "The remaining notes are on the crystal's structure and ground state.", "In r²SCAN+rVV10, a gap as narrow as this crystal's is often half the real one, or less."]}, "run_times": {"this_property": ["r²SCAN+rVV10 single point with band energies, 6 runs (20 atoms, 32 k-points): from 16 s (bands at 24 k-points) to 92 s (bands at 320 k-points) on 16 vCPUs (AMD EPYC), summing to 5.8 min.", "r²SCAN+rVV10 single point with band energies (20 atoms, 32 k-points, bands at 2 k-points): 30 s on 4 vCPUs (AMD EPYC).", "BoltzTraP2, band interpolation and Boltzmann transport (20 atoms, 9 bands, 550 irreducible k-points): 13 s on 4 vCPUs (AMD EPYC).", "Together these used 95 vCPU-minutes."]}}